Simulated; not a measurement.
{"material": "amorphous Si₈₆La₁₄ oxynitride with 29% N", "family": "silicate, aluminate and oxynitride glasses", "design": {"Al": 0, "Mg": 0, "Sr": 0, "La": 14, "Y": 0, "Sc": 0, "Ta": 0, "Ti": 0, "nitrogen": 29}, "nominal_atomic_percent": {"Si": 32.02, "La": 5.21, "O": 44.56, "N": 18.2}, "method": "One small cell of this glass, which a learned potential quenched from the melt. r²SCAN in the DFT code relaxed the atoms without spin, in a cell whose volume the potential had set, and HSE06 was run on the result. A gap lies between a cell's highest filled and lowest empty levels at Γ, so tail and defect states count. The formation energy is from the elements' crystals and O₂ and N₂ molecules, with no correction. The quench is many orders of magnitude faster than any real melt's, and the glass has no hydrogen or pores, so a deposited film may be denser or lighter. This composition may crystallise, unmix or lose nitrogen when it is really melted.", "check_against_measurements": "None of these values has been checked against measurements.", "atoms_in_the_cell": {"La": 4, "N": 14, "O": 35, "Si": 25}, "shows_crystalline_order": false, "formation_energy_ev_per_atom": -2.392, "r2scan_gap_ev": 3.474, "hse06_gap_ev": 4.708, "relaxation": {"converged": true, "steps": 14, "energy_change_ev": -0.212, "largest_force_left_ev_per_angstrom": 0.016}, "structure_from_the_learned_potential": {"cubic_cell_side_angstrom": 10.188, "positions_angstrom": {"La": [[0.536, 7.014, 0.136], [8.362, 2.228, 8.053], [1.527, 4.751, 6.828], [2.636, 10.05, 8.69]], "N": [[5.205, 3.29, 5.051], [4.633, 5.79, 10.06], [1.917, 1.23, 0.66], [6.618, 7.475, 7.062], [7.34, 5.251, 5.22], [8.039, 2.383, 4.832], [0.53, 8.605, 7.894], [9.529, 10.074, 0.144], [5.78, 8.544, 9.649], [1.165, 3.516, 2.135], [3.072, 8.199, 0.406], [8.663, 2.757, 2.173], [0.602, 1.553, 3.996], [4.692, 1.015, 9.207]], "O": [[4.389, 8.895, 6.048], [9.606, 5.181, 0.841], [6.254, 2.677, 7.627], [2.318, 9.404, 2.825], [9.83, 8.074, 1.861], [3.941, 7.454, 8.059], [7.281, 8.763, 1.813], [10.033, 4.174, 4.414], [3.501, 2.498, 2.76], [4.741, 6.081, 5.897], [6.877, 1.155, 0.536], [4.599, 0.009, 1.417], [8.359, 0.045, 7.738], [0.655, 1.155, 8.473], [4.613, 5.043, 3.563], [6.837, 7.618, 4.238], [9.312, 3.995, 6.787], [9.858, 2.752, 10.098], [9.058, 7.544, 5.828], [3.358, 3.599, 0.543], [8.768, 0.199, 2.922], [0.839, 9.216, 5.126], [3.976, 1.309, 6.873], [6.575, 3.845, 0.714], [4.754, 8.076, 2.694], [2.409, 3.749, 4.634], [7.083, 6.068, 9.45], [1.32, 6.737, 6.092], [6.515, 6.262, 1.886], [8.526, 8.021, 9.13], [2.102, 5.332, 9.06], [3.001, 0.584, 4.788], [6.224, 2.143, 2.861], [3.857, 3.608, 8.218], [5.755, 0.684, 4.996]], "Si": [[4.788, 2.199, 8.042], [1.633, 0.038, 4.111], [8.845, 9.318, 1.665], [9.845, 3.682, 1.308], [0.401, 8.068, 6.248], [4.324, 0.289, 5.638], [2.481, 2.597, 1.443], [5.595, 5.001, 4.961], [6.357, 7.703, 2.663], [6.22, 5.447, 0.505], [8.61, 4.01, 5.299], [9.374, 9.38, 8.638], [5.581, 0.128, 0.106], [9.083, 1.669, 3.507], [6.999, 7.582, 8.786], [3.923, 3.57, 3.893], [3.497, 4.613, 9.512], [4.333, 7.481, 9.693], [4.922, 7.495, 6.728], [3.611, 8.972, 1.872], [0.43, 1.254, 10.107], [7.065, 2.488, 1.527], [6.339, 2.119, 4.489], [1.057, 3.219, 3.797], [7.555, 7.012, 5.606]]}}, "structure_relaxed_by_dft": {"cubic_cell_side_angstrom": 10.188, "positions_angstrom": {"La": [[0.488, 7.012, 0.195], [8.265, 2.25, 8.197], [1.492, 4.77, 6.839], [2.639, 9.98, 8.637]], "N": [[5.201, 3.306, 5.013], [4.674, 5.796, 10.028], [1.96, 1.257, 0.6], [6.648, 7.498, 7.076], [7.327, 5.241, 5.219], [8.013, 2.381, 4.8], [0.537, 8.608, 7.843], [9.527, 10.039, 0.257], [5.812, 8.559, 9.666], [1.179, 3.531, 2.111], [3.098, 8.236, 0.379], [8.685, 2.704, 2.143], [0.602, 1.537, 3.961], [4.696, 1.01, 9.177]], "O": [[4.404, 8.918, 6.081], [9.549, 5.142, 0.81], [6.213, 2.745, 7.603], [2.317, 9.431, 2.779], [9.813, 8.02, 1.975], [3.962, 7.485, 8.069], [7.281, 8.747, 1.847], [10.008, 4.129, 4.399], [3.5, 2.509, 2.758], [4.766, 6.11, 5.903], [6.881, 1.195, 0.496], [4.643, 0.023, 1.429], [8.299, 0.1, 7.808], [0.477, 0.893, 8.554], [4.551, 5.092, 3.593], [6.811, 7.608, 4.255], [9.287, 3.979, 6.788], [9.928, 2.727, 10.088], [9.076, 7.476, 5.804], [3.4, 3.631, 0.552], [8.769, 0.147, 3.009], [0.83, 9.171, 5.068], [3.968, 1.334, 6.84], [6.625, 3.863, 0.693], [4.74, 8.07, 2.684], [2.393, 3.731, 4.638], [7.155, 6.124, 9.476], [1.357, 6.734, 6.071], [6.501, 6.254, 1.9], [8.588, 8.096, 9.106], [2.109, 5.339, 9.061], [2.977, 0.536, 4.797], [6.2, 2.174, 2.83], [3.811, 3.594, 8.212], [5.723, 0.681, 4.923]], "Si": [[4.777, 2.207, 8.027], [1.622, 0.008, 4.085], [8.851, 9.273, 1.742], [9.853, 3.664, 1.28], [0.406, 8.048, 6.237], [4.323, 0.294, 5.629], [2.51, 2.609, 1.414], [5.588, 5.015, 4.956], [6.338, 7.697, 2.669], [6.264, 5.471, 0.491], [8.594, 3.981, 5.306], [9.459, 9.515, 8.634], [5.58, 0.15, 0.094], [9.075, 1.642, 3.507], [7.07, 7.643, 8.804], [3.902, 3.6, 3.879], [3.506, 4.628, 9.5], [4.373, 7.497, 9.705], [4.951, 7.516, 6.753], [3.626, 8.994, 1.853], [0.417, 1.191, 10.184], [7.072, 2.496, 1.516], [6.32, 2.126, 4.461], [1.053, 3.213, 3.776], [7.555, 7.009, 5.611]]}}, "run_times": ["a learned potential's quench at 7 K/ps in LAMMPS, 4 melts to a run, 4 runs (400 to 403 atoms): 3,298 to 3,952 s each on 4 vCPUs (Intel Xeon).", "a learned potential's quench of 6 small cells in LAMMPS (78 atoms): 252 s on 4 vCPUs (AMD EPYC).", "r²SCAN relaxation, 6 runs (78 to 80 atoms): 26 to 116 s each on 16 vCPUs (Intel Xeon).", "r²SCAN single point, 6 runs (78 to 80 atoms): 10 to 14 s each on 16 vCPUs (Intel Xeon).", "HSE06 single point, 6 runs (78 to 80 atoms): 22 to 34 s each on 16 vCPUs (Intel Xeon)."]}